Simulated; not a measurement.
{"material": "I4/m Ti₅Te₄(100) on I4₁/amd BaCu₂O₂(100)", "family": "metals on semiconductors and insulators", "design": {"substrate": "BaCu2O2", "film": "Ti5Te4", "fit": 1}, "method": "One abrupt interface between two stoichiometric slabs in vacuum, at 0 K, with the film strained to the substrate. Indices are on the axes of each space group's standard setting. Each crystal was relaxed beforehand in r²SCAN+rVV10 in VASP. The learned potential PET-MAD ranked its faces and endings, and with D3 chose the arrangement, and but for magnetic metals and some other magnets set the film's thinning and inner displacements and each slab's far face, which DFT holds as they are. r²SCAN+rVV10 in our DFT code (PAW, 480 eV, dipole correction) relaxed up to 6 Å on each side of the interface, and the same atoms of each slab alone, for up to three pairs of endings. The values are those of the pair with the highest work of separation less the cost of its two cuts, which is the potential's less what the bare slabs gain in DFT. Band edges are those of the unstrained bulk crystals in HSE06, plus any spin–orbit shift from r²SCAN in VASP, lined up by the atoms' potentials in each slab's middle, and followed to the interface along any field there.", "check_against_measurements": {"summary": "The barriers were compared with published measurements on 249 pairs, whatever face was measured and with a pair's two barriers related by its measured gap, and were 0.45 eV off for electrons and 0.53 for holes (root mean square), with the largest misses on wide gaps. Their differences between two substrates under one metal beat predicting none, though for electrons only narrowly without the gaps of over 5 eV, but those between two metals on one substrate didn't: they were 0.44 eV off against 0.38, though 70% of those measured at 0.2 eV or more had the right sign. The works were compared with those of 62 pairs, mostly from liquid drops on ceramics or glass and then raised by 28% (the median by which the solid metals' calculated surface energies exceed their liquids' measured surface tensions), and were 0.76 J/m² too high on average, most of all on nitrides, SiC and diamond, and their differences were worse than predicting none (1.04 against 0.54 J/m²). The dipole is unchecked. Where two metals' barriers were calculated to differ by 0.65 eV or more, the measured difference was typically a third of that, so a ranking of metals is the calculation's, and may not hold in real contacts. The 25 electron barriers that were calculated at 0.6 eV or less, with 1.5 eV or more for holes, were 0.5 eV too low on average. About a fifth of the library was added after this comparison: most of its magnets, ordered alloys and semimetals, every crystal of over 24 atoms, and those with Pr, Nd or a noble gas. Eleven electron barriers with those metals, seven of them Cr's, were then 0.77 eV off, or 0.43 without Cr on BN, which was 2.2 eV too low. Three more were stopped unfinished.", "properties": {"electron barrier": {"bar": "missed, with an error in a change of substrate of 0.63 eV, against a bar of 0.40 and 1.31 for predicting no change", "least_change_taken_as_resolved": "0.65 eV"}, "hole barrier": {"bar": "missed, with an error in a change of substrate of 0.80 eV, against a bar of 0.40 and 1.71 for predicting no change", "least_change_taken_as_resolved": "0.8 eV"}}, "failed": {"a barrier's change between two metals on one substrate": "an error of 0.44 eV, against a bar of 0.40 and 0.38 for predicting no change", "work of separation": "an error in a change of 1.04 J/m², against a bar of 0.45 and 0.54 for predicting no change"}}, "known_limit": "Against measurements of liquid metals on crystals with a gap, this method's works of separation did worse than predicting no change. They are those of ideal, clean faces, and can be many times the measured ones, above all on diamond, SiC and nitrides. Our DFT code often warns that a k-mesh, which is shifted off Γ, lacks the crystal's symmetry. For 107 bulk crystals with that warning, the HSE06 gaps were within 0.1 eV of VASP's. Its effect on the slabs is untested.", "warnings": ["Nothing tests how far the two crystals would react in time, or whether this interface could be grown. Other faces, endings or oxygen contents can give very different values."], "caution": "Some of these results are doubtful; see the notes after them.", "substrate": {"formula": "BaCu2O2", "space_group": "I4_1/amd", "lattice_lengths_A": [5.693, 5.693, 10.027], "face": "(100)", "cells_in_the_ending": 1, "outer_planes_before_relaxing": "Cu, Ba₂Cu₂O₄ at 1.4 Å, Cu₂ at 2.8 Å (the cut goes through a plane of Cu₂, and leaves it partly filled, with Cu)", "on_the_relaxed_bare_face": "each element's outermost atom lies at a depth of 0.0 Å for Cu, 0.3 Å for O and 0.3 Å for Ba", "hse06_gap_eV": 2.58, "r2scan_rvv10_gap_without_spin_orbit_coupling_eV": 1.58, "spin_orbit_coupling_included": true, "bare_ionisation_energy_eV": 4.38, "bare_electron_affinity_eV": 1.79}, "film": {"formula": "Ti5Te4", "space_group": "I4/m", "lattice_lengths_A": [10.152, 10.152, 3.738], "face": "(100)", "cells_in_the_ending": 1, "outer_planes_before_relaxing": "Te, Ti at 0.9 Å, Ti at 1.6 Å, Te at 2.2 Å", "on_the_relaxed_bare_face": "each element's outermost atom lies at a depth of 0.0 Å for Te and 1.1 Å for Ti", "note": "The lattice lengths are the unstrained crystal's, and the bare levels the strained film's.", "bare_work_function_eV": 3.82}, "fit": "3 cells of Ti₅Te₄(100) on 2 of BaCu₂O₂(100), with [010] along [001], in 114.2 Å² and 221 atoms; the film is strained by +1.5% and −1.2% in the plane and +0.4% along its normal", "values": {"electron_barrier_eV": 0.88, "hole_barrier_eV": 1.7, "work_of_separation_J_per_m2": 0.73, "shortest_distance_across_A": 1.92, "interface_dipole_eV": 1.14}, "standard_errors": {}, "definitions": {"electron_barrier_eV": "The substrate's conduction edge less the Fermi level.", "hole_barrier_eV": "The Fermi level less the substrate's valence edge.", "work_of_separation_J_per_m2": "The energy to part the interface into two relaxed slabs, with the film still strained.", "shortest_distance_across_A": "The shortest distance between an atom of the substrate and one of the film.", "interface_dipole_eV": "How far joining raises the film's levels against the substrate's, from where a common vacuum level puts them."}, "search": ["the learned potential PET-MAD, with D3's dispersion, relaxed 32 placings, and has a work of separation of 0.79 J/m² for this one", "BaCu₂O₂ ends, before relaxing and in one cell of its face, in Cu, Ba₂Cu₂O₄ at 1.4 Å, Cu₂ at 2.8 Å (the cut goes through a plane of Cu₂, and leaves it partly filled, with Cu)", "Ti₅Te₄ ends, before relaxing and in one cell of its face, in Te, Ti at 0.9 Å, Ti at 1.6 Å, Te at 2.2 Å"], "other_endings": [], "bonding": "shortest distance across 1.92 Å (Ti–O, the film's atom first); contacts within 1.17 times their covalent radii and 0.7 Å of both atoms' shortest: Ti–O 1.8 per nm² at 1.92 Å, Ti–Cu 2.6 per nm² at 2.58–2.86 Å, Te–Cu 4.4 per nm² at 2.63–3.10 Å, Te–Ba 2.6 per nm² at 3.42–3.58 Å", "structure": {"cell_A": [[0.0, 10.027, 0.0], [-11.385, 0.0, 0.0], [0.0, 0.0, 50.4]], "symbols": "Cu Ba Ba Cu Cu O O O O Cu Cu Ba Ba Cu Cu O O O O Cu Cu Ba Ba Cu Cu O O O O Cu Cu Ba Ba Cu Cu O O O O Cu Cu Ba Ba Cu Cu O O O O Cu Cu Ba Ba Cu Cu O O O O Cu Cu Ba Ba Cu Cu O O O O Cu Cu Ba Ba Cu Cu O O O O Cu Cu Ba Ba Cu Cu O O O O Cu Cu Ba Ba Cu Cu O O O O Cu Cu Ba Ba Cu Cu O O O O Cu Cu Ba Ba Cu Cu O O O O Cu Cu Ba Ba Cu Cu O O O O Cu Cu Ba Ba Cu Cu O O O O Cu Te Ti Ti Te Ti Te Ti Ti Te Te Ti Ti Te Ti Te Ti Ti Te Te Ti Ti Te Ti Te Ti Ti Te Te Ti Ti Te Ti Te Ti Ti Te Te Ti Ti Te Ti Te Ti Ti Te Te Ti Ti Te Ti Te Ti Ti Te Te Ti Ti Te Ti Te Ti Ti Te Te Ti Ti Te Ti Te Ti Ti Te Te Ti Ti Te Ti Te Ti Ti Te", "substrate_atoms": 140, "positions_from_the_learned_potential_A": [[-5.69, 0.52, 7.41], [-2.85, 2.36, 7.78], [-5.69, 5.03, 7.79], [-4.27, 8.66, 7.81], [-1.43, 8.65, 7.81], [-0.0, 2.37, 7.79], [-2.85, 4.83, 7.95], [-2.85, 9.77, 7.99], [-5.69, 7.54, 7.95], [-2.85, 6.01, 9.31], [-0.0, 1.6, 9.53], [-5.69, 7.49, 10.68], [-2.85, 9.96, 10.69], [-1.42, 3.7, 10.63], [-4.28, 3.7, 10.63], [-2.85, 7.3, 10.64], [-5.7, 0.15, 10.71], [-0.0, 4.87, 10.64], [-2.85, 2.54, 10.63], [-0.0, 1.25, 12.13], [-2.85, 6.27, 12.13], [-2.85, 2.51, 13.56], [-0.0, 5.01, 13.56], [-4.27, 8.77, 13.56], [-1.42, 8.77, 13.56], [-0.0, 2.4, 13.56], [-2.85, 5.12, 13.56], [-2.85, 9.92, 13.56], [-5.69, 7.62, 13.56], [-2.85, 6.27, 14.98], [-5.69, 1.25, 14.98], [-5.69, 7.52, 16.4], [-2.85, 0.0, 16.4], [-1.42, 3.76, 16.4], [-4.27, 3.76, 16.4], [-2.85, 7.42, 16.4], [-5.69, 0.1, 16.4], [-0.0, 4.91, 16.4], [-2.85, 2.61, 16.4], [-5.69, 1.25, 17.83], [-2.85, 6.27, 17.83], [-2.85, 2.51, 19.25], [-5.69, 5.01, 19.25], [-4.27, 8.77, 19.25], [-1.42, 8.77, 19.25], [-0.0, 2.4, 19.25], [-2.85, 5.12, 19.25], [-2.85, 9.92, 19.25], [-5.69, 7.62, 19.25], [-2.87, 6.25, 20.67], [-5.7, 1.37, 20.76], [-5.69, 7.57, 22.11], [-2.83, 9.96, 22.04], [-1.44, 3.61, 22.13], [-4.29, 3.66, 22.16], [-2.88, 7.34, 22.14], [-5.7, 0.25, 22.2], [-0.0, 4.77, 22.08], [-2.88, 2.49, 22.21], [-5.69, 1.41, 23.64], [-2.84, 6.02, 23.41], [-2.88, 2.44, 25.14], [-5.68, 5.11, 24.84], [-4.32, 9.08, 25.38], [-1.27, 9.0, 25.06], [-11.39, 2.32, 25.15], [-2.8, 4.83, 24.76], [-2.65, 9.84, 25.95], [-5.68, 8.12, 24.57], [-5.69, 0.96, 26.36], [-11.38, 0.52, 7.41], [-8.54, 2.36, 7.78], [-11.38, 5.03, 7.79], [-9.96, 8.66, 7.81], [-7.12, 8.65, 7.81], [-5.69, 2.37, 7.79], [-8.54, 4.83, 7.95], [-8.54, 9.77, 7.99], [-0.0, 7.54, 7.95], [-8.54, 6.01, 9.31], [-5.69, 1.6, 9.53], [-0.0, 7.49, 10.68], [-8.54, 9.96, 10.69], [-7.11, 3.7, 10.63], [-9.97, 3.7, 10.63], [-8.54, 7.3, 10.64], [-0.0, 0.15, 10.71], [-5.69, 4.87, 10.64], [-8.54, 2.54, 10.63], [-5.69, 1.25, 12.13], [-8.54, 6.27, 12.13], [-8.54, 2.51, 13.56], [-5.69, 5.01, 13.56], [-9.96, 8.77, 13.56], [-7.12, 8.77, 13.56], [-5.69, 2.4, 13.56], [-8.54, 5.12, 13.56], [-8.54, 9.92, 13.56], [-11.39, 7.62, 13.56], [-8.54, 6.27, 14.98], [0.0, 1.25, 14.98], [0.0, 7.52, 16.4], [-8.54, 0.0, 16.4], [-7.12, 3.76, 16.4], [-9.96, 3.76, 16.4], [-8.54, 7.42, 16.4], [-11.39, 0.1, 16.4], [-5.69, 4.91, 16.4], [-8.54, 2.61, 16.4], [0.0, 1.25, 17.83], [-8.54, 6.27, 17.83], [-8.54, 2.51, 19.25], [0.0, 5.01, 19.25], [-9.96, 8.77, 19.25], [-7.12, 8.77, 19.25], [-5.69, 2.4, 19.25], [-8.54, 5.12, 19.25], [-8.54, 9.92, 19.25], [-11.39, 7.62, 19.25], [-8.52, 6.25, 20.67], [-0.0, 1.35, 20.74], [-0.0, 7.44, 21.95], [-8.56, 9.96, 22.03], [-7.1, 3.66, 22.16], [-9.96, 3.61, 22.14], [-8.51, 7.34, 22.14], [-0.0, 0.18, 22.15], [-5.7, 4.86, 22.13], [-8.51, 2.49, 22.22], [-0.0, 1.25, 23.64], [-8.55, 6.03, 23.42], [-8.5, 2.44, 25.12], [-11.38, 4.99, 24.78], [-10.09, 8.99, 25.07], [-7.04, 9.08, 25.38], [-5.69, 2.49, 25.15], [-8.6, 4.84, 24.76], [-8.71, 9.84, 25.95], [-11.37, 7.93, 24.32], [-11.38, 0.89, 26.41], [-11.36, 8.54, 42.99], [-1.88, 6.86, 41.82], [-1.88, 9.58, 41.22], [-11.36, 5.08, 40.76], [-11.36, 7.92, 40.07], [-11.36, 0.78, 39.56], [-1.87, 6.02, 38.87], [-1.87, 9.2, 38.24], [-1.88, 3.48, 37.83], [-11.36, 7.33, 37.28], [-11.36, 1.65, 36.91], [-11.36, 4.76, 36.26], [-1.88, 0.07, 35.61], [-1.88, 2.89, 35.02], [-1.88, 5.72, 34.43], [-11.36, 1.03, 33.79], [-3.77, 4.14, 33.14], [-11.37, 8.55, 32.72], [-1.88, 2.28, 32.19], [-1.88, 6.67, 31.83], [-1.87, 9.79, 31.01], [-11.37, 5.03, 30.56], [-11.35, 8.03, 29.99], [-11.37, 0.75, 28.99], [-1.85, 6.32, 29.05], [-2.05, 9.2, 27.67], [-11.37, 7.31, 27.3], [-3.77, 8.54, 42.99], [-5.67, 6.86, 41.82], [-5.67, 9.58, 41.22], [-3.77, 5.08, 40.76], [-3.77, 7.92, 40.07], [-3.77, 0.78, 39.56], [-5.67, 6.02, 38.87], [-5.67, 9.2, 38.24], [-5.67, 3.48, 37.83], [-3.77, 7.33, 37.28], [-3.77, 1.65, 36.91], [-3.77, 4.76, 36.26], [-5.67, 0.07, 35.61], [-5.67, 2.89, 35.02], [-5.67, 5.72, 34.43], [-3.77, 1.03, 33.79], [-7.57, 4.14, 33.14], [-3.78, 8.56, 32.67], [-5.67, 2.29, 32.19], [-5.67, 6.65, 31.84], [-5.68, 9.81, 31.0], [-3.77, 5.04, 30.55], [-3.82, 8.01, 29.89], [-3.84, 0.77, 29.05], [-5.68, 6.24, 28.96], [-5.68, 8.93, 27.91], [-3.73, 6.94, 27.17], [-7.57, 8.54, 42.99], [-9.47, 6.86, 41.82], [-9.47, 9.58, 41.22], [-7.57, 5.08, 40.76], [-7.57, 7.92, 40.07], [-7.57, 0.78, 39.56], [-9.46, 6.02, 38.87], [-9.46, 9.2, 38.24], [-9.47, 3.48, 37.83], [-7.57, 7.33, 37.28], [-7.57, 1.65, 36.91], [-7.57, 4.76, 36.26], [-9.47, 0.07, 35.61], [-9.47, 2.89, 35.02], [-9.47, 5.72, 34.43], [-7.57, 1.03, 33.79], [-11.36, 4.14, 33.14], [-7.57, 8.56, 32.68], [-9.47, 2.29, 32.19], [-9.47, 6.67, 31.83], [-9.47, 9.8, 31.02], [-7.58, 5.04, 30.55], [-7.53, 8.0, 29.89], [-7.52, 0.77, 29.05], [-9.5, 6.31, 29.05], [-9.3, 9.2, 27.67], [-7.62, 6.94, 27.17]], "relaxed_positions_A": [[-5.69, 0.52, 7.41], [-2.85, 2.36, 7.78], [-5.69, 5.03, 7.79], [-4.27, 8.66, 7.81], [-1.43, 8.65, 7.81], [-0.0, 2.37, 7.79], [-2.85, 4.83, 7.95], [-2.85, 9.77, 7.99], [-5.69, 7.54, 7.95], [-2.85, 6.01, 9.31], [-0.0, 1.6, 9.53], [-5.69, 7.49, 10.68], [-2.85, 9.96, 10.69], [-1.42, 3.7, 10.63], [-4.28, 3.7, 10.63], [-2.85, 7.3, 10.64], [-5.7, 0.15, 10.71], [-0.0, 4.87, 10.64], [-2.85, 2.54, 10.63], [0.0, 1.25, 12.13], [-2.85, 6.27, 12.13], [-2.85, 2.51, 13.56], [0.0, 5.01, 13.56], [-4.27, 8.77, 13.56], [-1.42, 8.77, 13.56], [0.0, 2.4, 13.56], [-2.85, 5.12, 13.56], [-2.85, 9.92, 13.56], [-5.69, 7.62, 13.56], [-2.85, 6.27, 14.98], [-5.69, 1.25, 14.98], [-5.69, 7.52, 16.4], [-2.85, 0.0, 16.4], [-1.42, 3.76, 16.4], [-4.27, 3.76, 16.4], [-2.85, 7.42, 16.4], [-5.69, 0.1, 16.4], [0.0, 4.91, 16.4], [-2.85, 2.61, 16.4], [-5.69, 1.25, 17.83], [-2.85, 6.27, 17.83], [-2.85, 2.51, 19.25], [-5.69, 5.01, 19.25], [-4.27, 8.77, 19.25], [-1.42, 8.77, 19.25], [0.0, 2.4, 19.25], [-2.85, 5.12, 19.25], [-2.85, 9.92, 19.25], [-5.69, 7.62, 19.25], [-2.87, 6.26, 20.67], [-5.69, 1.37, 20.76], [-5.69, 7.58, 22.09], [-2.84, 9.98, 22.06], [-1.43, 3.62, 22.12], [-4.29, 3.69, 22.16], [-2.88, 7.37, 22.11], [-5.69, 0.27, 22.21], [0.0, 4.77, 22.05], [-2.88, 2.51, 22.18], [-5.69, 1.41, 23.65], [-2.84, 6.05, 23.39], [-2.88, 2.45, 25.13], [-5.69, 5.15, 24.87], [-4.33, 9.1, 25.37], [-1.28, 8.96, 25.03], [-11.38, 2.32, 25.16], [-2.79, 4.83, 24.7], [-2.65, 9.84, 25.91], [-5.68, 8.12, 24.56], [-5.69, 0.98, 26.36], [-11.38, 0.52, 7.41], [-8.54, 2.36, 7.78], [-11.38, 5.03, 7.79], [-9.96, 8.66, 7.81], [-7.12, 8.65, 7.81], [-5.69, 2.37, 7.79], [-8.54, 4.83, 7.95], [-8.54, 9.77, 7.99], [-0.0, 7.54, 7.95], [-8.54, 6.01, 9.31], [-5.69, 1.6, 9.53], [-0.0, 7.49, 10.68], [-8.54, 9.96, 10.69], [-7.11, 3.7, 10.63], [-9.97, 3.7, 10.63], [-8.54, 7.3, 10.64], [-0.0, 0.15, 10.71], [-5.69, 4.87, 10.64], [-8.54, 2.54, 10.63], [-5.69, 1.25, 12.13], [-8.54, 6.27, 12.13], [-8.54, 2.51, 13.56], [-5.69, 5.01, 13.56], [-9.96, 8.77, 13.56], [-7.12, 8.77, 13.56], [-5.69, 2.4, 13.56], [-8.54, 5.12, 13.56], [-8.54, 9.92, 13.56], [-11.39, 7.62, 13.56], [-8.54, 6.27, 14.98], [0.0, 1.25, 14.98], [0.0, 7.52, 16.4], [-8.54, 0.0, 16.4], [-7.12, 3.76, 16.4], [-9.96, 3.76, 16.4], [-8.54, 7.42, 16.4], [-11.39, 0.1, 16.4], [-5.69, 4.91, 16.4], [-8.54, 2.61, 16.4], [0.0, 1.25, 17.83], [-8.54, 6.27, 17.83], [-8.54, 2.51, 19.25], [0.0, 5.01, 19.25], [-9.96, 8.77, 19.25], [-7.12, 8.77, 19.25], [-5.69, 2.4, 19.25], [-8.54, 5.12, 19.25], [-8.54, 9.92, 19.25], [-11.39, 7.62, 19.25], [-8.51, 6.26, 20.67], [-0.0, 1.33, 20.73], [-0.0, 7.45, 21.92], [-8.55, 9.98, 22.06], [-7.1, 3.69, 22.16], [-9.95, 3.62, 22.12], [-8.5, 7.37, 22.11], [-0.0, 0.19, 22.16], [-5.69, 4.88, 22.12], [-8.5, 2.51, 22.18], [0.0, 1.26, 23.65], [-8.54, 6.05, 23.39], [-8.5, 2.45, 25.13], [-11.38, 5.01, 24.77], [-10.09, 8.96, 25.03], [-7.03, 9.1, 25.36], [-5.69, 2.5, 25.16], [-8.59, 4.83, 24.7], [-8.72, 9.84, 25.91], [-11.38, 7.91, 24.29], [-11.38, 0.83, 26.37], [-11.37, 8.54, 43.03], [-1.88, 6.86, 41.86], [-1.88, 9.58, 41.26], [-11.37, 5.09, 40.8], [-11.37, 7.92, 40.11], [-11.37, 0.78, 39.6], [-1.88, 6.02, 38.91], [-1.88, 9.2, 38.28], [-1.88, 3.48, 37.87], [-11.37, 7.33, 37.32], [-11.37, 1.65, 36.95], [-11.37, 4.76, 36.3], [-1.88, 0.07, 35.65], [-1.88, 2.9, 35.06], [-1.88, 5.72, 34.47], [-11.37, 1.03, 33.82], [-3.78, 4.14, 33.18], [-11.37, 8.54, 32.74], [-1.88, 2.3, 32.22], [-1.88, 6.66, 31.88], [-1.85, 9.81, 31.05], [-11.37, 5.02, 30.63], [-11.37, 8.02, 29.98], [-11.37, 0.72, 29.0], [-1.82, 6.25, 29.07], [-2.02, 9.21, 27.62], [-11.37, 7.31, 27.31], [-3.78, 8.54, 43.03], [-5.68, 6.86, 41.86], [-5.68, 9.58, 41.26], [-3.78, 5.09, 40.8], [-3.78, 7.92, 40.11], [-3.78, 0.78, 39.6], [-5.67, 6.02, 38.91], [-5.67, 9.2, 38.28], [-5.68, 3.48, 37.87], [-3.78, 7.33, 37.32], [-3.78, 1.65, 36.95], [-3.78, 4.76, 36.3], [-5.68, 0.07, 35.65], [-5.68, 2.9, 35.06], [-5.68, 5.72, 34.47], [-3.78, 1.03, 33.82], [-7.57, 4.14, 33.18], [-3.76, 8.55, 32.72], [-5.68, 2.28, 32.22], [-5.68, 6.68, 31.88], [-5.68, 9.74, 31.04], [-3.78, 5.07, 30.6], [-3.67, 7.97, 29.94], [-3.81, 0.69, 29.1], [-5.68, 6.37, 29.08], [-5.68, 8.92, 27.87], [-3.7, 6.96, 27.23], [-7.57, 8.54, 43.03], [-9.47, 6.86, 41.86], [-9.47, 9.58, 41.26], [-7.57, 5.09, 40.8], [-7.57, 7.92, 40.11], [-7.57, 0.78, 39.6], [-9.47, 6.02, 38.91], [-9.47, 9.2, 38.28], [-9.47, 3.48, 37.87], [-7.57, 7.33, 37.32], [-7.57, 1.65, 36.95], [-7.57, 4.76, 36.3], [-9.47, 0.07, 35.65], [-9.47, 2.9, 35.06], [-9.47, 5.72, 34.47], [-7.57, 1.03, 33.82], [-11.37, 4.14, 33.18], [-7.59, 8.55, 32.72], [-9.47, 2.3, 32.22], [-9.48, 6.66, 31.88], [-9.5, 9.81, 31.06], [-7.57, 5.07, 30.6], [-7.69, 7.97, 29.94], [-7.55, 0.69, 29.1], [-9.53, 6.25, 29.07], [-9.34, 9.21, 27.62], [-7.65, 6.97, 27.23]], "largest_force_eV_per_A": 0.039}, "notes_on_the_results": {"warnings": ["BaCu₂O₂'s bare levels, and so the dipole, are those of its partly filled plane, and may be far from a real surface's. So may the line-up, where the crystals hardly bond.", "Alone, the slab of BaCu₂O₂ has rearranged, moving an atom of Cu by 1.3 Å. Its bare levels are that slab's, and the work is measured against it."]}, "run_times": ["structure search with the learned potential PET-MAD and D3 (221 atoms): 298 s on 16 vCPUs (AMD EPYC).", "r²SCAN+rVV10 potentials and edges of a bulk crystal in our DFT code (10 atoms): 6 s on 16 vCPUs (AMD EPYC).", "HSE06 band edges of a bulk crystal in our DFT code (10 atoms): 7 s on 16 vCPUs (AMD EPYC).", "r²SCAN+rVV10 relaxation of a slab in our DFT code, 3 runs (81 to 221 atoms): 175 to 1,438 s each on 16 vCPUs (Intel Xeon).", "r²SCAN+rVV10 single point of a slab in our DFT code (221 atoms): 484 s on 60 vCPUs (AMD EPYC).", "r²SCAN+rVV10 single point of a slab in our DFT code, 2 runs (81 to 140 atoms): 188 to 721 s each on 16 vCPUs (Intel Xeon)."]}